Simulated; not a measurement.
{"material": "Pa-3 PtP₂(100) on P-3m1 CaZn₂As₂(10-11)", "family": "junctions of semiconductors and insulators", "design": {"substrate": "CaZn2As2", "film": "PtP2", "fit": 1}, "method": "One abrupt interface between two stoichiometric slabs in vacuum, at 0 K, with the film strained to the substrate. Indices are on the axes of each space group's standard setting. Each crystal was relaxed beforehand in r²SCAN+rVV10 in VASP. The learned potential PET-MAD ranked its faces and endings, and with D3 chose the arrangement, and but for magnetic metals and some other magnets set the film's thinning and inner displacements and each slab's far face, which DFT holds as they are. r²SCAN+rVV10 in our DFT code (PAW, 480 eV, dipole correction) relaxed up to 6 Å on each side of the interface, and the same atoms of each slab alone, for up to three pairs of endings. The values are those of the pair with the highest work of separation less the cost of its two cuts, which is the potential's less what the bare slabs gain in DFT. Band edges are those of the unstrained bulk crystals in HSE06, plus any spin–orbit shift from r²SCAN in VASP, lined up by the atoms' potentials in each slab's middle, and followed to the interface along any field there.", "check_against_measurements": {"summary": "The valence offsets were compared with published measurements on 103 pairs, whatever face was measured, and the conduction offsets on 40, many of them derived from measured gaps. They were 0.91 and 0.93 eV off (root mean square). Half of the valence offsets were within 0.38 eV, but 19 missed by over 1 eV, and the worst by 3.9 eV. Sorted afterwards, those with a face that is said to be made neutral by a partly filled plane, or with a warning of a field, did no better than predicting no change, and those with a gap of over 6 eV were about 1.2 eV off. The work and the dipole are unchecked. About a fifth of the library was added after this comparison: most of its magnets, ordered alloys and semimetals, every crystal of over 24 atoms, and those with Pr, Nd or a noble gas.", "properties": {"valence offset": {"bar": "missed, with a mean error in a change of 0.92 eV, against a bar of 0.35 and 1.76 for predicting no change", "least_change_taken_as_resolved": "0.95 eV"}, "conduction offset": {"bar": "missed, with a mean error in a change of 0.70 eV, against a bar of 0.35 and 1.42 for predicting no change", "least_change_taken_as_resolved": "0.95 eV"}}}, "warnings": ["Nothing tests how far the two crystals would react in time, or whether this interface could be grown. Other faces, endings or oxygen contents can give very different values."], "caution": "Some of these results are doubtful; see the notes after them.", "substrate": {"formula": "CaZn2As2", "space_group": "P-3m1", "lattice_lengths_A": [4.134, 4.134, 6.963], "face": "(10-11)", "cells_in_the_ending": 1, "outer_planes_before_relaxing": "Zn, CaAs at 0.8 Å, As at 1.2 Å, Zn at 1.9 Å", "on_the_relaxed_bare_face": "each element's outermost atom lies at a depth of 0.0 Å for Zn, 0.1 Å for As and 0.4 Å for Ca", "hse06_gap_eV": 1.21, "r2scan_rvv10_gap_without_spin_orbit_coupling_eV": 0.89, "spin_orbit_coupling_included": true, "bare_ionisation_energy_eV": 4.01, "bare_electron_affinity_eV": 2.79}, "film": {"formula": "PtP2", "space_group": "Pa-3", "lattice_lengths_A": [5.713, 5.713, 5.713], "face": "(100)", "cells_in_the_ending": 1, "outer_planes_before_relaxing": "P₂, Pt₂ at 0.6 Å, P₂ at 1.3 Å, P₂ at 2.9 Å", "on_the_relaxed_bare_face": "each element's outermost atom lies at a depth of 0.0 Å for P and 0.7 Å for Pt", "note": "The lattice lengths are the unstrained crystal's, and the bare levels the strained film's.", "hse06_gap_eV": 1.76, "r2scan_rvv10_gap_without_spin_orbit_coupling_eV": 1.41, "spin_orbit_coupling_included": true, "bare_ionisation_energy_eV": 6.11, "bare_electron_affinity_eV": 4.35}, "fit": "3 cells of PtP₂(100) on 3 of CaZn₂As₂(10-11), with [011] along [2-1-1-3], in 97.1 Å² and 249 atoms; the film is strained by +3.4% and −4.0% in the plane and +0.4% along its normal", "values": {"valence_offset_eV": -0.42, "conduction_offset_eV": 0.12, "work_of_separation_J_per_m2": 0.94, "shortest_distance_across_A": 2.34, "interface_dipole_eV": 1.68, "alignment": "between types I and II, as the two conduction edges are nearly level"}, "standard_errors": {}, "definitions": {"valence_offset_eV": "The film's valence edge less the substrate's.", "conduction_offset_eV": "The film's conduction edge less the substrate's.", "work_of_separation_J_per_m2": "The energy to part the interface into two relaxed slabs, with the film still strained.", "shortest_distance_across_A": "The shortest distance between an atom of the substrate and one of the film.", "interface_dipole_eV": "How far joining raises the film's levels against the substrate's, from where a common vacuum level puts them."}, "search": ["the learned potential PET-MAD, with D3's dispersion, relaxed 32 placings, and has a work of separation of 1.08 J/m² for this one", "CaZn₂As₂ ends, before relaxing and in one cell of its face, in Zn, CaAs at 0.8 Å, As at 1.2 Å, Zn at 1.9 Å", "PtP₂ ends, before relaxing and in one cell of its face, in P₂, Pt₂ at 0.6 Å, P₂ at 1.3 Å, P₂ at 2.9 Å"], "other_endings": [], "bonding": "shortest distance across 2.34 Å (P–Zn, the film's atom first); contacts within 1.17 times their covalent radii and 0.7 Å of both atoms' shortest: P–Zn 2.1 per nm² at 2.34–2.35 Å, P–As 2.1 per nm² at 2.44–2.46 Å, P–Ca 3.1 per nm² at 2.82–3.23 Å, Pt–Zn 1.0 per nm² at 2.94 Å, Pt–As 1.0 per nm² at 2.98 Å, Pt–Ca 2.1 per nm² at 3.02–3.07 Å", "structure": {"cell_A": [[2.067, 7.829, 0.0], [-12.401, 0.0, 0.0], [0.0, 0.0, 57.6]], "symbols": "Zn As Ca As Zn Zn As Ca As Zn Zn As Ca As Zn Zn As Ca As Zn Zn As Ca As Zn Zn As Ca As Zn Zn As Ca As Zn Zn As Ca As Zn Zn As Ca As Zn Zn As Ca As Zn Zn As Ca As Zn Zn As Ca As Zn Zn As Ca As Zn Zn As Ca As Zn Zn As Ca As Zn Zn As Ca As Zn Zn As Ca As Zn Zn As Ca As Zn Zn As Ca As Zn Zn As Ca As Zn Zn As Ca As Zn P P Pt Pt P P P P Pt Pt P P P P Pt Pt P P P P Pt Pt P P P P Pt Pt P P P P Pt Pt P P P P Pt Pt P P P P Pt Pt P P P P Pt Pt P P P P Pt Pt P P P P Pt Pt P P P P Pt Pt P P P P Pt Pt P P P P Pt Pt P P P P Pt Pt P P P P Pt Pt P P P P Pt Pt P P P P Pt Pt P P P P Pt Pt P P P P Pt Pt P P P P Pt Pt P P P P Pt Pt P P P P Pt Pt P P P P Pt Pt P P", "substrate_atoms": 105, "positions_from_the_learned_potential_A": [[-8.27, 2.44, 7.07], [-6.21, 3.7, 7.19], [-8.28, 5.82, 7.51], [-8.28, 0.1, 7.63], [-6.21, 1.23, 8.54], [-6.2, 4.06, 9.69], [-8.27, 5.31, 10.42], [-6.2, 7.47, 10.66], [-6.2, 1.79, 10.94], [-8.27, 3.03, 11.6], [-8.27, 5.73, 12.9], [-6.2, 6.96, 13.61], [-6.2, 1.28, 13.84], [-8.27, 3.43, 14.08], [-6.2, 4.66, 14.79], [-6.2, 7.37, 16.08], [-6.2, 0.77, 16.79], [-8.27, 2.92, 17.03], [-6.2, 5.07, 17.26], [-8.27, 6.3, 17.97], [-6.2, 1.18, 19.26], [-8.27, 2.41, 19.97], [-6.2, 4.56, 20.21], [-8.27, 6.7, 20.45], [-8.27, 0.11, 21.16], [-8.27, 2.81, 22.45], [-6.24, 4.08, 23.11], [-8.25, 6.22, 23.43], [-8.25, 0.49, 23.67], [-6.17, 1.75, 24.29], [-6.12, 4.51, 25.57], [-8.32, 5.65, 26.76], [-5.94, 7.78, 27.13], [-6.05, 2.19, 26.7], [-8.14, 3.19, 27.14], [-4.14, 2.44, 7.07], [-2.07, 3.7, 7.19], [-4.14, 5.82, 7.51], [-4.14, 0.1, 7.63], [-2.07, 1.23, 8.54], [-2.07, 4.06, 9.69], [-4.14, 5.31, 10.42], [-2.07, 7.47, 10.66], [-2.07, 1.79, 10.94], [-4.13, 3.03, 11.6], [-4.13, 5.73, 12.9], [-2.07, 6.96, 13.61], [-2.07, 1.28, 13.84], [-4.13, 3.43, 14.08], [-2.07, 4.66, 14.79], [-2.07, 7.37, 16.08], [-2.07, 0.77, 16.79], [-4.13, 2.92, 17.03], [-2.07, 5.07, 17.26], [-4.13, 6.3, 17.97], [-2.07, 1.18, 19.26], [-4.13, 2.41, 19.97], [-2.07, 4.56, 20.21], [-4.13, 6.7, 20.45], [-4.13, 0.11, 21.16], [-4.13, 2.81, 22.45], [-2.06, 4.07, 23.03], [-4.13, 6.21, 23.29], [-4.13, 0.51, 23.61], [-2.12, 1.82, 24.29], [-2.11, 4.53, 25.49], [-4.11, 5.85, 26.07], [-1.99, 7.77, 26.79], [-2.24, 2.28, 26.7], [-4.19, 3.73, 27.37], [-0.0, 2.44, 7.07], [-10.34, 3.7, 7.19], [-0.01, 5.82, 7.51], [-0.01, 0.1, 7.63], [-10.34, 1.23, 8.54], [-10.33, 4.06, 9.69], [-0.0, 5.31, 10.42], [-10.34, 7.47, 10.66], [-10.34, 1.79, 10.94], [0.0, 3.03, 11.6], [-0.0, 5.73, 12.9], [-10.33, 6.96, 13.61], [-10.33, 1.28, 13.84], [-0.0, 3.43, 14.08], [-10.33, 4.66, 14.79], [-10.33, 7.37, 16.08], [-10.33, 0.77, 16.79], [0.0, 2.92, 17.03], [-10.33, 5.07, 17.26], [0.0, 6.3, 17.97], [-10.33, 1.18, 19.26], [0.0, 2.41, 19.97], [-10.33, 4.56, 20.21], [-0.0, 6.7, 20.45], [0.0, 0.11, 21.16], [-0.0, 2.81, 22.45], [-10.3, 4.03, 23.25], [-0.01, 6.18, 23.42], [-0.02, 0.51, 23.73], [-10.31, 1.68, 24.1], [-10.34, 4.39, 25.77], [-0.0, 5.61, 26.3], [-0.25, 0.01, 26.93], [-10.32, 2.0, 26.96], [-0.15, 3.45, 27.36], [1.27, 5.06, 50.53], [-1.82, 5.05, 50.52], [-9.95, 1.44, 49.83], [-1.39, 2.84, 49.82], [-11.53, 3.24, 49.38], [-8.38, 3.12, 49.38], [-9.77, 5.73, 47.67], [-0.53, 5.84, 47.68], [0.01, 0.19, 47.05], [1.05, 4.09, 47.05], [-0.52, 2.48, 46.44], [-9.78, 2.36, 46.43], [1.26, 4.96, 44.84], [-1.91, 5.1, 44.84], [-9.97, 1.49, 44.21], [-1.36, 2.8, 44.2], [-11.54, 3.24, 43.57], [-8.38, 3.1, 43.57], [-9.75, 5.71, 41.97], [-0.52, 5.85, 41.97], [0.02, 0.18, 41.34], [1.06, 4.1, 41.34], [-0.53, 2.48, 40.7], [-9.77, 2.35, 40.7], [1.26, 4.96, 39.11], [-1.91, 5.1, 39.11], [-9.97, 1.49, 38.47], [-1.36, 2.8, 38.47], [-11.54, 3.24, 37.83], [-8.38, 3.1, 37.83], [-9.75, 5.71, 36.24], [-0.52, 5.85, 36.24], [0.02, 0.18, 35.6], [1.06, 4.1, 35.6], [-0.53, 2.48, 34.97], [-9.77, 2.35, 34.96], [1.27, 4.98, 33.38], [-1.9, 5.09, 33.4], [-9.96, 1.49, 32.71], [-1.36, 2.8, 32.77], [-11.55, 3.23, 32.16], [-8.38, 3.12, 32.1], [-9.77, 5.78, 30.34], [-0.49, 5.86, 30.46], [0.01, 0.23, 29.97], [1.08, 4.1, 30.0], [-0.43, 2.46, 29.47], [-9.79, 2.46, 29.25], [-6.31, 7.67, 50.53], [-9.4, 7.66, 50.52], [-5.13, 4.05, 49.83], [-8.97, 5.45, 49.82], [-6.71, 5.85, 49.38], [-3.56, 5.73, 49.38], [-7.02, 0.51, 47.67], [-10.17, 0.62, 47.68], [-7.57, 2.8, 47.05], [-6.53, 6.7, 47.05], [-8.1, 5.09, 46.44], [-4.95, 4.97, 46.43], [-6.32, 7.57, 44.84], [-9.49, 7.71, 44.84], [-5.14, 4.1, 44.21], [-8.93, 5.41, 44.2], [-6.72, 5.85, 43.57], [-3.56, 5.71, 43.57], [-7.0, 0.49, 41.97], [-10.16, 0.63, 41.97], [-7.55, 2.79, 41.34], [-6.52, 6.71, 41.34], [-8.11, 5.09, 40.7], [-4.95, 4.96, 40.7], [-6.32, 7.57, 39.11], [-9.49, 7.71, 39.11], [-5.14, 4.1, 38.47], [-8.93, 5.41, 38.47], [-6.72, 5.85, 37.83], [-3.56, 5.71, 37.83], [-7.0, 0.49, 36.24], [-10.16, 0.63, 36.24], [-7.55, 2.79, 35.6], [-6.52, 6.71, 35.6], [-8.11, 5.09, 34.97], [-4.95, 4.96, 34.96], [-6.33, 7.57, 33.37], [-9.47, 7.7, 33.37], [-5.16, 4.09, 32.77], [-8.92, 5.41, 32.7], [-6.71, 5.83, 32.12], [-3.58, 5.72, 32.18], [-7.0, 0.52, 30.42], [-10.14, 0.59, 30.38], [-7.58, 2.84, 29.86], [-6.47, 6.69, 29.9], [-7.99, 5.14, 29.15], [-4.86, 4.97, 29.31], [-3.56, 2.45, 50.53], [-6.65, 2.44, 50.52], [-0.31, 6.66, 49.83], [-6.21, 0.23, 49.82], [-3.95, 0.63, 49.38], [-0.8, 0.51, 49.38], [-2.19, 3.12, 47.67], [-5.35, 3.23, 47.68], [-2.75, 5.41, 47.05], [-3.77, 1.48, 47.05], [-3.28, 7.7, 46.44], [-0.13, 7.58, 46.43], [-3.57, 2.35, 44.84], [-6.74, 2.49, 44.84], [-0.32, 6.71, 44.21], [-6.18, 0.19, 44.2], [-3.96, 0.63, 43.57], [-0.8, 0.5, 43.57], [-2.18, 3.1, 41.97], [-5.34, 3.24, 41.97], [-2.73, 5.4, 41.34], [-3.77, 1.49, 41.34], [-3.29, 7.7, 40.7], [-0.12, 7.57, 40.7], [-3.57, 2.35, 39.11], [-6.74, 2.49, 39.11], [-0.32, 6.71, 38.47], [-6.18, 0.19, 38.47], [-3.96, 0.63, 37.83], [-0.8, 0.5, 37.83], [-2.18, 3.1, 36.24], [-5.34, 3.24, 36.24], [-2.73, 5.4, 35.6], [-3.77, 1.49, 35.6], [-3.29, 7.7, 34.97], [-0.12, 7.57, 34.96], [-3.57, 2.36, 33.4], [-6.74, 2.48, 33.37], [-0.32, 6.7, 32.76], [-6.19, 0.19, 32.75], [-3.97, 0.62, 32.16], [-0.81, 0.5, 32.16], [-2.21, 3.14, 30.51], [-5.36, 3.22, 30.51], [-2.73, 5.43, 30.05], [-3.75, 1.47, 30.03], [-3.18, 7.65, 29.33], [-0.12, 7.67, 29.28]], "relaxed_positions_A": [[-8.27, 2.44, 7.07], [-6.21, 3.7, 7.19], [-8.28, 5.82, 7.51], [-8.28, 0.1, 7.63], [-6.21, 1.23, 8.54], [-6.2, 4.06, 9.69], [-8.27, 5.31, 10.42], [-6.2, 7.47, 10.66], [-6.2, 1.79, 10.94], [-8.27, 3.03, 11.6], [-8.27, 5.73, 12.9], [-6.2, 6.96, 13.61], [-6.2, 1.28, 13.84], [-8.27, 3.43, 14.08], [-6.2, 4.66, 14.79], [-6.2, 7.37, 16.08], [-6.2, 0.77, 16.79], [-8.27, 2.92, 17.03], [-6.2, 5.07, 17.26], [-8.27, 6.3, 17.97], [-6.2, 1.18, 19.26], [-8.27, 2.41, 19.97], [-6.2, 4.56, 20.21], [-8.27, 6.7, 20.45], [-8.27, 0.11, 21.16], [-8.27, 2.81, 22.45], [-6.24, 4.02, 23.21], [-8.27, 6.21, 23.43], [-8.26, 0.49, 23.68], [-6.23, 1.73, 24.42], [-6.16, 4.6, 25.66], [-8.36, 5.7, 26.74], [-6.05, 7.79, 27.04], [-6.16, 2.27, 27.08], [-8.28, 3.25, 26.71], [-4.14, 2.44, 7.07], [-2.07, 3.7, 7.19], [-4.14, 5.82, 7.51], [-4.14, 0.1, 7.63], [-2.07, 1.23, 8.54], [-2.07, 4.06, 9.69], [-4.14, 5.31, 10.42], [-2.07, 7.47, 10.66], [-2.07, 1.79, 10.94], [-4.13, 3.03, 11.6], [-4.13, 5.73, 12.9], [-2.07, 6.96, 13.61], [-2.07, 1.28, 13.84], [-4.13, 3.43, 14.08], [-2.07, 4.66, 14.79], [-2.07, 7.37, 16.08], [-2.07, 0.77, 16.79], [-4.13, 2.92, 17.03], [-2.07, 5.07, 17.26], [-4.13, 6.3, 17.97], [-2.07, 1.18, 19.26], [-4.13, 2.41, 19.97], [-2.07, 4.56, 20.21], [-4.13, 6.7, 20.45], [-4.13, 0.11, 21.16], [-4.13, 2.81, 22.45], [-2.06, 4.06, 23.05], [-4.14, 6.2, 23.28], [-4.16, 0.55, 23.64], [-2.12, 1.81, 24.32], [-2.14, 4.57, 25.48], [-4.13, 5.92, 26.04], [-2.02, 7.86, 26.71], [-2.26, 2.33, 26.74], [-4.15, 3.82, 27.36], [-0.0, 2.44, 7.07], [-10.34, 3.7, 7.19], [-0.01, 5.82, 7.51], [-0.01, 0.1, 7.63], [-10.34, 1.23, 8.54], [-10.33, 4.06, 9.69], [-0.0, 5.31, 10.42], [-10.34, 7.47, 10.66], [-10.34, 1.79, 10.94], [0.0, 3.03, 11.6], [0.0, 5.73, 12.9], [-10.33, 6.96, 13.61], [-10.33, 1.28, 13.84], [0.0, 3.43, 14.08], [-10.33, 4.66, 14.79], [-10.33, 7.37, 16.08], [-10.33, 0.77, 16.79], [0.0, 2.92, 17.03], [-10.33, 5.07, 17.26], [0.0, 6.3, 17.97], [-10.33, 1.18, 19.26], [0.0, 2.41, 19.97], [-10.33, 4.56, 20.21], [0.0, 6.7, 20.45], [0.0, 0.11, 21.16], [0.0, 2.81, 22.45], [-10.32, 4.03, 23.24], [-0.03, 6.19, 23.42], [-0.03, 0.5, 23.7], [-10.33, 1.67, 24.11], [-10.44, 4.48, 25.72], [-0.07, 5.68, 26.31], [-0.26, 0.05, 26.86], [-10.36, 2.02, 26.89], [-0.12, 3.49, 27.36], [1.31, 4.99, 50.49], [-1.78, 4.99, 50.48], [-9.91, 1.38, 49.78], [-1.35, 2.78, 49.78], [-11.49, 3.18, 49.34], [-8.34, 3.05, 49.34], [-9.73, 5.66, 47.63], [-0.48, 5.77, 47.64], [0.05, 0.13, 47.01], [1.1, 4.03, 47.01], [-0.48, 2.41, 46.39], [-9.73, 2.3, 46.39], [1.3, 4.89, 44.8], [-1.87, 5.03, 44.8], [-9.92, 1.42, 44.16], [-1.31, 2.73, 44.16], [-11.5, 3.17, 43.53], [-8.34, 3.04, 43.53], [-9.71, 5.65, 41.93], [-0.48, 5.79, 41.93], [0.07, 0.12, 41.3], [1.1, 4.03, 41.3], [-0.49, 2.42, 40.66], [-9.72, 2.28, 40.66], [1.3, 4.89, 39.07], [-1.87, 5.03, 39.07], [-9.92, 1.42, 38.43], [-1.31, 2.73, 38.43], [-11.5, 3.17, 37.79], [-8.34, 3.04, 37.79], [-9.71, 5.65, 36.2], [-0.48, 5.79, 36.2], [0.07, 0.12, 35.56], [1.1, 4.03, 35.56], [-0.49, 2.42, 34.92], [-9.72, 2.28, 34.92], [1.32, 4.91, 33.32], [-1.84, 5.02, 33.35], [-9.89, 1.43, 32.64], [-1.3, 2.73, 32.74], [-11.49, 3.17, 32.1], [-8.31, 3.06, 31.98], [-9.67, 5.75, 30.27], [-0.39, 5.83, 30.44], [0.12, 0.18, 29.9], [1.16, 4.08, 29.94], [-0.34, 2.42, 29.42], [-9.69, 2.42, 29.2], [-6.27, 7.6, 50.49], [-9.36, 7.6, 50.48], [-5.09, 3.99, 49.78], [-8.92, 5.38, 49.78], [-6.67, 5.79, 49.34], [-3.51, 5.66, 49.34], [-6.97, 0.44, 47.63], [-10.13, 0.55, 47.64], [-7.52, 2.74, 47.01], [-6.48, 6.64, 47.01], [-8.06, 5.02, 46.39], [-4.91, 4.91, 46.39], [-6.28, 7.5, 44.8], [-9.45, 7.64, 44.8], [-5.1, 4.03, 44.16], [-8.89, 5.34, 44.16], [-6.68, 5.78, 43.53], [-3.51, 5.65, 43.53], [-6.95, 0.43, 41.93], [-10.12, 0.57, 41.93], [-7.51, 2.73, 41.3], [-6.48, 6.64, 41.3], [-8.07, 5.03, 40.66], [-4.9, 4.89, 40.66], [-6.28, 7.5, 39.07], [-9.45, 7.64, 39.07], [-5.1, 4.03, 38.43], [-8.89, 5.34, 38.43], [-6.68, 5.78, 37.79], [-3.51, 5.65, 37.79], [-6.95, 0.43, 36.2], [-10.12, 0.57, 36.2], [-7.51, 2.73, 35.56], [-6.48, 6.64, 35.56], [-8.07, 5.03, 34.92], [-4.9, 4.89, 34.92], [-6.29, 7.5, 33.32], [-9.41, 7.64, 33.32], [-5.11, 4.02, 32.73], [-8.86, 5.34, 32.65], [-6.65, 5.76, 32.05], [-3.52, 5.66, 32.14], [-6.89, 0.46, 30.38], [-10.04, 0.55, 30.3], [-7.43, 2.77, 29.72], [-6.37, 6.68, 29.82], [-7.91, 5.14, 29.1], [-4.78, 4.95, 29.32], [-3.51, 2.38, 50.49], [-6.6, 2.38, 50.48], [-0.27, 6.6, 49.78], [-6.17, 0.17, 49.78], [-3.91, 0.57, 49.34], [-0.76, 0.44, 49.34], [-2.15, 3.05, 47.63], [-5.3, 3.16, 47.64], [-2.7, 5.35, 47.01], [-3.73, 1.42, 47.01], [-3.24, 7.63, 46.39], [-0.09, 7.52, 46.39], [-3.52, 2.28, 44.8], [-6.69, 2.42, 44.8], [-0.28, 6.64, 44.16], [-6.13, 0.12, 44.16], [-3.92, 0.57, 43.53], [-0.76, 0.43, 43.53], [-2.13, 3.04, 41.93], [-5.3, 3.18, 41.93], [-2.69, 5.34, 41.3], [-3.72, 1.42, 41.3], [-3.24, 7.64, 40.66], [-0.08, 7.5, 40.66], [-3.52, 2.28, 39.07], [-6.69, 2.42, 39.07], [-0.28, 6.64, 38.43], [-6.13, 0.12, 38.43], [-3.92, 0.57, 37.79], [-0.76, 0.43, 37.79], [-2.13, 3.04, 36.2], [-5.3, 3.18, 36.2], [-2.69, 5.34, 35.56], [-3.72, 1.42, 35.56], [-3.24, 7.64, 34.92], [-0.08, 7.5, 34.92], [-3.52, 2.29, 33.35], [-6.7, 2.42, 33.31], [-0.26, 6.65, 32.72], [-6.15, 0.14, 32.7], [-3.91, 0.54, 32.12], [-0.75, 0.45, 32.1], [-2.11, 3.08, 30.49], [-5.25, 3.18, 30.48], [-2.64, 5.38, 30.03], [-3.65, 1.42, 30.0], [-3.07, 7.59, 29.32], [-0.02, 7.62, 29.23]], "largest_force_eV_per_A": 0.034}, "notes_on_the_results": {"warnings": ["Alone, the slab of PtP₂ has states deep in its gap, as a face that isn't fully reconstructed does. Its bare levels, the dipole and the work may therefore be far from a real surface's, and so may the line-up where the crystals hardly bond.", "The joined cell has next to no gap in r²SCAN, so the offsets depend on how the states there are filled."]}, "run_times": ["structure search with the learned potential PET-MAD and D3 (249 atoms): 753 s on 16 vCPUs (AMD EPYC).", "r²SCAN+rVV10 potentials and edges of a bulk crystal in our DFT code, 2 runs (5 to 12 atoms): 4 to 8 s each on 16 vCPUs (AMD EPYC, Intel Xeon).", "HSE06 band edges of a bulk crystal in our DFT code, 2 runs (5 to 12 atoms): 7 to 12 s each on 16 vCPUs (AMD EPYC, Intel Xeon).", "r²SCAN+rVV10 relaxation of a slab in our DFT code, 3 runs (105 to 249 atoms): 133 to 1,883 s each on 16 vCPUs (AMD EPYC, Intel Xeon).", "r²SCAN+rVV10 single point of a slab in our DFT code, 3 runs (105 to 249 atoms): 102 to 685 s each on 16 vCPUs (AMD EPYC, Intel Xeon)."]}